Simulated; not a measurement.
{"title": "Diffusion of Ge through tetragonal Mo₂N, as an interstitial", "series": ["Ge in conducting nitrides, between the sites", "Guests in tetragonal Mo₂N, between the sites"], "method": "Plane-wave PAW DFT in our DFT code, in a neutral periodic cell of the ideal crystal, of fixed size, at 0 K, with no zero-point energy or spin–orbit coupling. The learned potential PET-OMat-S 1.0 proposed starting structures, and gives none of the values. r²SCAN relaxed them with quicker settings: a 2×2×2 k-mesh, a smearing of 0.2 eV, coarser grids, larger cores for a host's late metals, and plane waves that fade out around 390 eV. r²SCAN's energies are single points at those structures, on a 6×6×6 mesh (interpolated from a coarser one) with that cutoff at 510 eV and a search for lower electronic and magnetic states, and are extrapolated from a smearing of 0.1 eV to none. PBEsol, RPBE and optB86b-vdW gave single points on the coarse mesh, with spin only where r²SCAN has moments and with those structures stretched to each one's own lattice, and take r²SCAN's correction for the mesh.", "search": "Since a low form had been set aside, a wider search let a displaced atom go about 5.8 Å from the guest, in place of 4.7. That one is kept, and with the quicker settings its highest saddle lay 0.57 eV lower in r²SCAN. In it the potential found 19 forms and tried 81 paths between them. Over all the searches, r²SCAN made 49 relaxations, screened the saddles that could matter by single points, and made 34 climbing-image elastic bands, from bent starts. No saddle's vibrations were calculated. The search lets the guest push out a host atom that stays near, but adds no other defect to the ideal crystal. This is diffusion through the perfect lattice, while in a real film grain boundaries are often much faster.", "definitions": "The migration barrier is the highest saddle of the lowest path found on which the guest can travel without end, over the defect's lowest form. The highest saddle over the guest's own element is the solution energy plus the barrier. The guest comes from diamond-cubic Ge. A relaxation volume is by how much the defect would swell the crystal at a fixed shape (which the bulk modulus also assumes), and directions are on the conventional cell's three axes.", "known_errors": "Interstitials' barriers in compounds haven't been checked against measurements. In tests, a final mesh 1.6 times as dense moved 9 barriers by 0.01 eV on average (0.4% of their size, and 0.03 eV at most), and 21 vacancies' formation energies by 0.03 eV on average (1.4% of their size, and 0.13 eV at most). Cells of twice the size moved 14 barriers by 0.09 eV on average (3.0% of their size, and 0.39 eV at most), and 12 vacancies' formation energies by 0.07 eV on average (2.3% of their size, and 0.29 eV at most). VASP in our DFT code's place moved 7 barriers by 0.01 eV on average (0.3% of their size, and 0.02 eV at most), and 4 vacancies' formation energies by 0.01 eV on average (0.3% of their size, and 0.02 eV at most). The search can miss a lower path or form. Of 53 routes that a test searched again, twice as hard and with other potentials, 4 ended with a saddle or a resting form over 0.1 eV lower, and 2 with one that much higher, by up to 23% of the barrier. ", "doubts": ["Some of these results are doubtful; see the notes after them."], "host": {"name": "tetragonal Mo₂N", "structure": "β-Mo₂N type, which is rock salt with ordered vacancies on half the nitrogen sites", "space_group": "I4_1/amd (141)", "r²SCAN lattice constants, Å": [4.254, 4.254, 7.929], "r²SCAN bulk modulus, GPa": 318, "supercell": "96 sites, at least 11.63 Å from their images", "formation energy, eV per atom": {"r²SCAN": -0.32, "PBEsol": -0.41, "RPBE": -0.14, "optB86b-vdW": -0.39}, "r²SCAN mean Bader charges, e": {"Mo": 0.79, "N": -1.57}}, "values": {"migration barrier, eV": {"r²SCAN": 1.92, "PBEsol": 2.26, "RPBE": 1.93, "optB86b-vdW": 2.13}, "solution energy, eV": {"r²SCAN": 4.02, "PBEsol": 3.87, "RPBE": 3.76, "optB86b-vdW": 3.79}, "highest saddle over the guest's own element, eV": {"r²SCAN": 5.94, "PBEsol": 6.13, "RPBE": 5.7, "optB86b-vdW": 5.92}, "directions": "That barrier is for travel within the (0 0 1) plane or any equivalent.", "migration barrier in all three dimensions (an upper bound), eV": {"PBEsol": 2.75, "RPBE": 2.36, "optB86b-vdW": 2.67}}, "rates": {"about": "Each is log₁₀ of a rate in s⁻¹, as ν exp(−E/kT) with that functional's energy. ν is 4 THz, the frequency in a sine-shaped well of the limiting hop's r²SCAN height, length and mass. That leaves out the entropy and the number of equivalent hops, which can add two or more decades, and an error of 0.1 eV is 0.75 decades at 400 °C.", "one interstitial's passages over the highest saddle": {"100 °C": {"r²SCAN": -13.3, "PBEsol": -17.9, "RPBE": -13.5, "optB86b-vdW": -16.2}, "400 °C": {"r²SCAN": -1.8, "PBEsol": -4.3, "RPBE": -1.9, "optB86b-vdW": -3.4}, "800 °C": {"r²SCAN": 3.6, "PBEsol": 2.0, "RPBE": 3.5, "optB86b-vdW": 2.6}}}, "the lowest form, in r²SCAN": {"form": "The guest lies off the sites, 1.88 Å from the nearest.", "guest's nearest atoms' distances, Å": {"Mo": [2.32, 2.32, 2.41, 2.41, 2.45, 2.45], "N": [2.89, 2.96, 2.96, 2.97, 2.97, 2.99, 2.99]}, "guest's Bader charge, e": -0.59, "guest's Bader volume, Å³": 14.0, "guest's moment, μB": 0.0, "relaxation volume, Å³": 18.8, "atoms around the guest (x y z from it, Å)": "Mo 0.25 -0.07 2.31; Mo 0.06 -0.26 -2.31; Mo 0.06 2.41 -0.01; Mo -2.41 -0.07 0.01; Mo 2.44 -0.06 0.11; Mo 0.06 -2.44 -0.11; N -2.05 2.05 0.00; N -2.06 -0.08 -2.12; N 0.07 2.05 2.13; N 2.16 -0.07 -2.03; N 0.07 -2.16 2.03; N 2.15 2.07 -0.08; N -2.07 -2.16 0.09; N 2.17 -2.17 0.01"}, "the highest saddle, in r²SCAN": {"on a hop in which": "the guest moves 2.78 Å", "guest's nearest atoms' distances, Å": {"Mo": [2.23, 2.37, 2.4, 2.44, 2.85, 2.88], "N": [2.78]}, "guest's Bader charge, e": -0.34, "guest's Bader volume, Å³": 14.3, "guest's moment, μB": 0.0, "relaxation volume, Å³": 22.1, "atoms around the guest (x y z from it, Å)": "Mo -1.48 1.28 1.07; Mo -0.44 -1.65 -1.64; Mo 1.72 -1.60 0.49; Mo 1.86 0.75 -1.39; N 1.72 -1.46 -1.63; Mo -0.54 -1.35 2.45; Mo 1.51 0.85 2.30; Mo -2.54 -1.37 0.58; N -0.52 0.72 2.86; Mo -2.60 0.73 -1.39; N -0.53 3.05 0.60; N -2.56 -1.42 -1.50; Mo -0.49 2.90 -1.49; N 1.63 -1.41 2.58; Mo -0.43 0.76 -3.27; Mo 1.63 2.96 0.67"}, "path": {"about": "Energies here are r²SCAN's with the quicker settings, over form A, which is the lowest with the final ones. These hops can be repeated without end, and each round advances the guest by 4.25 Å along [0 1 0] on average.", "forms": {"A": {"energy, eV": 0.0, "form": "The guest lies off the sites, 1.88 Å from the nearest."}, "B": {"energy, eV": 0.02, "form": "The guest lies off the sites, 1.81 Å from the nearest. Empty or shared site: N (2.9 Å from the guest). An atom of N (5.0 Å from the guest) lies off the sites, 2.05 Å from an atom of Mo."}, "C": {"energy, eV": 0.42, "form": "The guest is on a site of N, 0.15 Å from its centre. An atom of N (3.0 Å from the guest) lies off the sites, 2.07 Å from an atom of Mo."}, "D": {"energy, eV": 1.34, "form": "The guest lies off the sites, 1.79 Å from the nearest. Empty or shared site: N (2.7 Å from the guest). An atom of N (2.9 Å from the guest) lies off the sites, 1.88 Å from an atom of Mo."}}, "hops": [{"from": "A", "to": "B", "in which": "an atom of N moves 2.85 Å", "top, eV": 1.64}, {"from": "B", "to": "C", "in which": "the guest moves 2.78 Å", "top, eV": 1.88}, {"from": "C", "to": "B", "in which": "the guest moves 2.78 Å", "top, eV": 1.88}, {"from": "B", "to": "D", "in which": "an atom of N moves 2.07 Å", "top, eV": 1.64}, {"from": "D", "to": "A", "in which": "an atom of N moves 1.41 Å", "top, eV": 1.52}]}, "notes_on_the_results": {"doubts": ["With the quicker settings the perfect supercell distorts by itself, and gains 0.18 eV. Its defects may distort it differently, so their energies are uncertain by about that much.", "In r²SCAN this ideal crystal would gain by forming vacancies at any chemical potentials, so a real one probably differs from it, and nothing is given for an equilibrium.", "With the quicker settings r²SCAN also found a structure 0.59 eV under the lowest interstitial, in which the defect has come apart or disordered the host. It isn't counted."]}, "run_times": ["r²SCAN relaxation of the perfect supercell, in our DFT code (96 atoms): 57 s on 16 vCPUs (AMD EPYC).", "r²SCAN single points at the full cutoff, on the fine mesh with a search for lower electronic states, and on the coarse mesh, in our DFT code, 7 runs (96 to 97 atoms): 766 to 1,439 s each on 16 vCPUs (AMD EPYC, AMD EPYC 9755).", "single points in PBEsol, RPBE, optB86b-vdW, in our DFT code, 2 runs (96 to 97 atoms): 130 to 807 s each on 8 vCPUs (AMD EPYC, AMD EPYC 9755).", "relaxations of a reference crystal or molecule in each functional, in our DFT code, 8 runs (1 to 8 atoms): 6 to 93 s each on 8 vCPUs (AMD EPYC).", "a search for forms and paths with the learned potential PET-OMat-S 1.0, which only proposes structures, 2 runs (97 atoms): 1,462 to 1,550 s each on 8 vCPUs (AMD EPYC).", "a stretch of the search for the lowest path, which is many r²SCAN relaxations and elastic bands, in our DFT code, 8 runs (97 atoms): 996 to 3,352 s each on 16 vCPUs (AMD EPYC, Intel Xeon)."]}